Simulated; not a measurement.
{"property": "how strain changes a point defect's energies", "host": "wurtzite GaN", "formula": "GaN", "defect": "As on a site of N paired with a vacancy of Ga", "symbol": "As_N–v_Ga", "method": "Plane-wave PAW DFT, in a supercell of 300 sites with one k-point at Γ, Gaussian smearing of 0.01 eV and no symmetry, at 0 K and without vibrations, dispersion or spin–orbit coupling. Each charge starts from its own lowest site, structure and spin, which a search of many sites, rebonded shapes and random moves had found in r²SCAN and HSE06, without strain and with an older build. HSE06 relaxed the atoms to 0.005 eV/Å without strain, and to 0.01 at each strain of the series. DD-r²SCAN and r²SCAN each moved the atoms again, without strain. Each method has its own lattice and elastic constants, and its cutoff's middle is 510 eV in HSE06, 570 eV in DD-r²SCAN and 570 eV in r²SCAN. DD-r²SCAN is a dielectric-dependent global hybrid on r²SCAN, whose 18.4% of exact exchange is the inverse of r²SCAN's optical permittivity. G₀W₀ gives only the slope of the host's gap, on r²SCAN's orbitals and lattice and among 6×6×2 k-points, and warned that its gap or screening isn't converged. Each relaxed cell was searched for lower electronic states, with an open shell's net spin held. A strained one starts from the unstrained structure and magnetic order, so another form may come lower under strain. Dipoles come from the stress less the perfect supercell's, averaged over the defect's own symmetry. Charged formation energies have Kumagai and Oba's correction, with r²SCAN's static permittivity and its slope in the strain. Their dipoles take the band edge's own slope, in place of the program's estimated offset.", "known_error": "Against measurements, and as a share of their mean size, HSE06 missed the volumes of 12 dopants in Si, Ge, GaAs and diamond by 20% on average, the pressure shifts of 16 levels in Si, Ge, GaAs and InP by 19%, and the traceless dipoles of 6 defects in Si and diamond by 26%, with every clear sign right. Most of those levels' shifts are largely the band's own. No other host was checked, and so no oxide or nitride.", "definitions": "Strain and stress are positive in tension. The conventional cell's a lies along x and its b in the plane of x and y, and tensors are listed as xx, yy, zz, yz, xz and xy. The elastic dipole is minus the formation energy's slope in the strain, with the atoms' chemical potentials fixed. The relaxation volume is that energy's slope in the pressure, where 1 Å³ is 6.24 meV/GPa. It's the crystal's change of volume at a fixed number of sites. An atom's listed neighbours are only its nearest, and may leave out bonds that are over about a tenth longer. So these volumes and the series leave out the new site that a vacancy's atom may take elsewhere, which its formation volume and enthalpy would include. A charged defect's values depend on where its electrons go, and have the Fermi level tied to the valence band's top unless they name the conduction band. Where a strain splits either edge, dipoles and slopes take its mean, while the series takes the highest valence state and the lowest conduction one. Under biaxial strain the crystal is a film on the named plane with a free face, and under uniaxial stress a bar along the named direction with free sides, both by linear elasticity. Slopes are for the printed orientation under each equivalent plane or direction. The series takes at each sign the one that lowers the energy most, as if the defect could turn. Each charge is oriented and turned by itself, so the difference of two charges' printed slopes needn't be a level's. The values hold only for the printed form and its copies under the host's symmetry. Any form on an unlike site or along an unlike bond (basal instead of along c, or the reverse) wasn't strained, though it can lie close in energy and have slopes of the other sign.", "notes": ["By the search it can also take the charge -1 and 0, at which it wasn't strained."], "host_crystal": {"space_group": "P6_3mc", "a_b_c_Å": {"HSE06": [3.185, 3.185, 5.178], "DD-r²SCAN": [3.171, 3.171, 5.157], "r²SCAN": [3.184, 3.184, 5.184]}, "volume_per_atom_Å3": {"HSE06": 11.37, "DD-r²SCAN": 11.23, "r²SCAN": 11.38}, "bulk_modulus_GPa": {"HSE06": 199, "DD-r²SCAN": 209, "r²SCAN": 196}, "elastic_constants_in_HSE06_GPa": {"C11": 368, "C12": 134, "C13": 96, "C33": 402, "C44": 101, "C66": 117}, "band_gap_eV": {"HSE06": 3.22, "DD-r²SCAN": 3.81, "r²SCAN": 2.37}, "gap_under_pressure_meV_per_GPa": {"HSE06": 38.6, "DD-r²SCAN": 37.6, "r²SCAN": 35.7, "G₀W₀": 46.2}, "dipole_to_add_per_unit_charge_for_the_conduction_band_in_HSE06_eV": [5.9, 5.9, 11.2, 0.0, 0.0, 0.0]}, "states": [{"charge": -2, "net_spin_μB": 1, "structure_in_HSE06": {"point_group_within_0.04_Å": "m", "in_words": "One As has 3 Ga at 2.36 Å and 3 N at 2.77 Å, and lies 0.72 Å from a site of N, which in the perfect crystal has 4 neighbours at a mean 1.95 Å. A site of Ga, which in the perfect crystal has 4 neighbours at a mean 1.95 Å, is empty, with 1 As at 1.22 Å and 3 N at 2.12 to 2.13 Å from its middle. The largest moments, in μB, are 0.34 on As, 0.11 on N, 0.11 on N and 0.10 on N.", "nearest_atoms_Å": ["As -0.50 -0.29 -0.20", "N 2.22 -0.73 -0.52", "N 0.48 2.28 -0.52", "N 0.46 0.27 2.34", "Ga -2.70 0.39 0.28", "Ga -1.00 -0.58 -2.50", "Ga -1.02 -2.54 0.28"]}, "Bader_charges_and_volumes_in_HSE06": "As -0.49 e and 21.6 Å³; the perfect host's Ga +1.69 e and 9.1 Å³; the perfect host's N -1.69 e and 13.7 Å³", "elastic_dipole_eV": {"HSE06": [5.7, 10.3, 19.1, -2.5, -4.3, -4.0], "DD-r²SCAN": [6.3, 10.9, 20.1, -2.5, -4.4, -4.0], "r²SCAN": [5.3, 9.7, 19.0, -2.4, -4.2, -3.8]}, "relaxation_volume_Å3": {"HSE06": 9.4, "DD-r²SCAN": 9.5, "r²SCAN": 9.2}, "relaxation_volume_with_the_Fermi_level_at_the_conduction_band_Å3": {"HSE06": -2.9, "DD-r²SCAN": -2.5, "r²SCAN": -2.2}, "slopes_of_the_formation_energy": {"meV_per_%_of_biaxial_strain": {"(0 0 1)": {"HSE06": -68, "DD-r²SCAN": -74, "r²SCAN": -60}}, "meV_per_%_of_strain_under_uniaxial_stress": {"[1 0 0], [1 1 0]": {"HSE06": 7, "DD-r²SCAN": 6, "r²SCAN": 9}, "[0 1 0]": {"HSE06": -84, "DD-r²SCAN": -87, "r²SCAN": -79}}}}, {"charge": -3, "net_spin_μB": 0, "structure_in_HSE06": {"point_group_within_0.1_Å": "m", "in_words": "One As has 3 Ga at 2.32 to 2.34 Å, and lies 0.73 Å from a site of N, which in the perfect crystal has 4 neighbours at a mean 1.95 Å. A site of Ga, which in the perfect crystal has 4 neighbours at a mean 1.95 Å, is empty, with 1 As at 1.21 Å and 3 N at 2.25 to 2.34 Å from its middle. The host's other largest moves are N by 0.39 Å, N by 0.30 Å and N by 0.30 Å.", "nearest_atoms_Å": ["As 0.00 -0.57 -0.20", "N -1.83 1.64 -0.56", "N 1.83 1.64 -0.56", "Ga 1.63 -2.17 0.23", "Ga -1.63 -2.17 0.23", "N 0.00 0.56 2.54", "Ga 0.00 -1.20 -2.45"]}, "Bader_charges_and_volumes_in_HSE06": "As -0.65 e and 22.4 Å³", "elastic_dipole_eV": {"HSE06": [16.2, 13.1, 23.7, -2.9, 0.0, 0.0], "DD-r²SCAN": [16.7, 13.8, 24.6, -2.9, 0.0, 0.0], "r²SCAN": [14.8, 11.8, 23.2, -2.9, 0.0, 0.0]}, "relaxation_volume_Å3": {"HSE06": 14.2, "DD-r²SCAN": 14.1, "r²SCAN": 13.6}, "relaxation_volume_with_the_Fermi_level_at_the_conduction_band_Å3": {"HSE06": -4.3, "DD-r²SCAN": -4.0, "r²SCAN": -3.6}, "slopes_of_the_formation_energy": {"meV_per_%_of_biaxial_strain": {"(0 0 1)": {"HSE06": -178, "DD-r²SCAN": -186, "r²SCAN": -157}}, "meV_per_%_of_strain_under_uniaxial_stress": {"[1 0 0]": {"HSE06": -81, "DD-r²SCAN": -82, "r²SCAN": -73}, "[1 1 0], [0 1 0]": {"HSE06": -50, "DD-r²SCAN": -53, "r²SCAN": -43}}}}], "levels": [{"transition": "(-2/-3)", "notes": ["In r²SCAN it lies outside the gap."], "above_the_valence_band_eV": {"HSE06": 3.08, "DD-r²SCAN": 3.35, "r²SCAN": 2.61}, "growth_of_its_distance_from_the_valence_band_meV_per_GPa": {"HSE06": 30, "DD-r²SCAN": 29, "r²SCAN": 27}, "growth_of_its_distance_from_the_conduction_band_meV_per_GPa": {"HSE06": 9, "DD-r²SCAN": 9, "r²SCAN": 9}}], "agreement_of_the_methods": "Each of the defect's volumes and slopes has 3 methods. Of the 12 that aren't close to zero, they agree on every sign, and their range is a median 13% of the largest size. They agree on the order of the charges' volumes.", "series_in_HSE06": {"hydrostatic_pressure": {"volume_change_%": [-1.5, 0.0, 1.5], "pressure_GPa": [3.09, 0.0, -2.88], "band_gap_eV": [3.341, 3.225, 3.11], "charge_-2": {"change_in_formation_energy_meV": [166, 0, -181], "mean_distance_from_As_to_its_3_nearest_Ga_Å": [2.353, 2.359, 2.365], "mean_distance_from_an_empty_site_of_Ga_to_its_neighbours_Å": [1.867, 1.9, 1.934]}, "charge_-3": {"change_in_formation_energy_meV": [257, 0, -267], "mean_distance_from_As_to_its_3_nearest_Ga_Å": [2.323, 2.328, 2.335], "mean_distance_from_an_empty_site_of_Ga_to_its_neighbours_Å": [1.984, 2.013, 2.043]}, "(-2/-3)_above_the_valence_band_eV": [3.168, 3.077, 2.991]}, "biaxial_strain_on_(0 0 1)": {"strain_%": [-2.0, -1.0, 0.0, 1.0, 2.0], "stress_GPa": [-9.77, -4.71, 0.0, 4.37, 8.4], "volume_change_per_unit_strain": 1.52, "band_gap_eV": [3.321, 3.282, 3.225, 3.094, 2.944], "rise_of_the_valence_top_beyond_its_mean_slope_meV": [15, 4, 0, 62, 137], "charge_-2": {"change_in_formation_energy_meV": [36, 42, 0, -208, -480], "mean_distance_from_As_to_its_3_nearest_Ga_Å": [2.347, 2.353, 2.359, 2.366, 2.373], "mean_distance_from_an_empty_site_of_Ga_to_its_neighbours_Å": [1.834, 1.866, 1.9, 1.935, 1.969]}, "charge_-3": {"change_in_formation_energy_meV": [256, 154, 0, -388, -852], "mean_distance_from_As_to_its_3_nearest_Ga_Å": [2.318, 2.323, 2.328, 2.335, 2.342], "mean_distance_from_an_empty_site_of_Ga_to_its_neighbours_Å": [1.945, 1.976, 2.013, 2.064, 2.107]}, "(-2/-3)_above_the_valence_band_eV": [3.297, 3.189, 3.077, 2.897, 2.705]}, "uniaxial_stress_along_[1 0 0]_unless_another_is_named": {"strain_%": [-1.0, 0.0, 1.0], "stress_GPa": [-3.15, 0.0, 3.02], "volume_change_per_unit_strain": 0.52, "band_gap_eV": [3.206, 3.225, 3.166], "rise_of_the_valence_top_beyond_its_mean_slope_meV": [39, 0, 36], "charge_-2": {"direction": ["[1 0 0]", null, "[0 1 0]"], "change_in_formation_energy_meV": [-95, 0, -160], "mean_distance_from_As_to_its_3_nearest_Ga_Å": [2.357, 2.359, 2.361], "mean_distance_from_an_empty_site_of_Ga_to_its_neighbours_Å": [1.89, 1.9, 1.914]}, "charge_-3": {"direction": ["[1 1 0]", null, "[1 0 0]"], "change_in_formation_energy_meV": [-71, 0, -195], "mean_distance_from_As_to_its_3_nearest_Ga_Å": [2.326, 2.328, 2.331], "mean_distance_from_an_empty_site_of_Ga_to_its_neighbours_Å": [2.001, 2.013, 2.03]}, "(-2/-3)_above_the_valence_band_eV": [3.101, 3.077, 3.042]}}, "run_times": ["HSE06 relaxation and search for lower states of the perfect supercell, in the DFT code (300 atoms): 44 s on one H100.", "HSE06 relaxation and search for lower states, in the DFT code, 2 runs (299 atoms): 54 to 55 s each on one H200.", "HSE06 relaxations and searches for lower states under strain of the perfect supercell, in the DFT code, 5 runs (300 atoms): 83 to 145 s each on one H200.", "HSE06 relaxations and searches for lower states under strain, in the DFT code, 2 runs (299 atoms): 351 to 385 s each on one H200.", "DD-r²SCAN relaxation and search for lower states of the perfect supercell, in the DFT code (300 atoms): 58 s on one H200.", "DD-r²SCAN relaxation and search for lower states, in the DFT code, 2 runs (299 atoms): 67 to 78 s each on one H200.", "r²SCAN relaxation and search for lower states of the perfect supercell, in the DFT code (300 atoms): 103 s on 32 vCPUs (AMD EPYC).", "r²SCAN relaxation and search for lower states, in the DFT code, 2 runs (299 atoms): 148 to 216 s each on 32 vCPUs (AMD EPYC)."]}